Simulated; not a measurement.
{"formula": "IrPt3Si4", "space_group": "Pm", "property": "Bader charges", "method": {"name": "r²SCAN, with Bader's analysis of the density", "program": "our DFT code", "known_error": "In our tests on over 100 crystals, our DFT code's and VASP's mean charges of an element differed by 0.01 e in the median, and by about 0.3 e at most, in perchlorates, where our DFT code's match a calculation with all the electrons."}, "notes": ["Sites are numbered by element in the order of the structure's list, and are given only where an element's atoms differ by 0.05 e or more.", "A Bader charge is not an oxidation state: in a salt it's usually smaller, and in an alloy it also counts how the atoms share the space.", "Our own script averages the atoms' charges, and gives any maximum of the density on a bond between two like atoms of a non-metal or metalloid to those atoms.", "Electrons between the atoms, as in an electride, count as an atom's unless the density has a maximum there.", "The values leave out spin–orbit coupling."], "values": {"mean_charges_e": {"Ir": -1.35, "Pt": -1.17, "Si": 1.22}, "charges_of_unlike_sites_e": {"Pt1": -1.17, "Pt2": -1.11, "Pt3": -1.24, "Si1": 1.19, "Si2": 1.22, "Si3": 1.27, "Si4": 1.19}, "mean_basin_volumes_Å3": {"Ir": 19.6, "Pt": 19.6, "Si": 10.0}}, "structure": {"cell": {"a": 5.508, "b": 3.592, "c": 5.987, "beta": 90.37}, "sites": [["Ir", "1a", 0, 0, 0], ["Pt", "1a", 0.4996, 0, 0.1073], ["Pt", "1b", 0.4899, 0.5, 0.4989], ["Pt", "1b", 0.9918, 0.5, 0.6089], ["Si", "1a", 0.3135, 0, 0.7239], ["Si", "1a", 0.8245, 0, 0.3797], ["Si", "1b", 0.1668, 0.5, 0.2174], ["Si", "1b", 0.6853, 0.5, 0.8905]], "relaxed_in": "r²SCAN", "starting_structure": "a guess, made by putting other elements into another crystal's structure, and relaxing or resizing it with learned potentials"}, "ground_state": {"method": "r²SCAN", "program": "our DFT code", "energy_above_hull_meV_per_atom": 0, "magnetic_order": "none"}, "run_times": {"this_property": ["Our DFT code, r²SCAN single point with Bader charges (8 atoms, 720 k-points): 25 s on 16 vCPUs (AMD EPYC)."]}}